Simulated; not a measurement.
{"reaction": "Ti(N(CH3)2)3Cp + HCOOH → Ti(N(CH3)2)2(HCOO)Cp + HN(CH3)2", "what": "Protolysis in the gas: the HCOO of HCOOH takes the place of N(CH3)2 on Ti, and that leaves with its H.", "abbreviations": {"Cp": "cyclopentadienyl, C5H5", "HCOO": "formate"}, "about": "One reaction of two uncharged molecules in the gas. The first is a precursor for atomic layer or chemical vapour deposition, a fragment of one or the product of its earlier exchanges, and the other a co-reactant, etchant, by-product or radical that it may meet. Such reactions run where doses overlap, and are only analogues of those on a surface. The reaction was listed by rule, so the same pair may react faster in another way, and its molecules may never have been made. Each is taken as a monomer, though some, such as BH3 and many of Al's, dimerise. Formulas show which atoms are joined, and no multiple bonds.", "method": {"program": "PySCF 2.15.1, in Gaussian basis sets with density fitting. Elements beyond Kr have scalar-relativistic core potentials, and lighter ones no relativity.", "search": "The learned potential OrbMol-v2 searched each molecule's shapes, conformers and spins. It sought the path from random guesses with the bonds half made, and by drawing the free molecules together, and followed each saddle down on both sides. Isomers of one complex are taken to interconvert freely.", "structures": "The lowest few forms of each molecule and the lowest path's saddles were relaxed in ωB97X-D3(BJ), in def2-TZVP with def2-SVP on C and H. So were that path's intermediates, and the reactants' complex and the deepest one where the potential binds them by over 34 kJ/mol, in one whole spin. That functional also gave the harmonic vibrations (by finite differences), the dipoles, the Mayer bond orders and the Hirshfeld charges, whose free atoms are spherical, spin-restricted Hartree–Fock ones.", "energies": "Single points on those structures in def2-TZVPD, with no counterpoise correction. ωB97M-V is the main method, and each molecule has the spin that is lowest in it. Open shells are unrestricted, and so is a singlet saddle, pair's complex or molecule with a partly filled d shell, where ωB97X-D3(BJ) finds that lower. Those states were tested for stability only in that functional, from which the others start. The d⁰ molecules of Cr, Ru and Os were tested too, unless a doubt says otherwise, but are taken as open shells only where all four functionals prefer that by 8 kJ/mol or more, since exact exchange favours it. Other singlet molecules are restricted and untested. r²SCAN has no exact exchange, and usually puts barriers too low. Spin–orbit coupling is left out, but for the levels of free O, OH and halogen atoms, which are from separate first-order PBE0 runs in our DFT code.", "thermal_terms": "Ideal gases at 1 bar, of rigid rotors with unscaled harmonic vibrations, each in one conformer. The entropy of modes under about 100 cm⁻¹ is damped by Grimme's formula. All the methods share these terms.", "rates": "Transition-state theory from the free reactants over each saddle, with Eckart's tunnelling. That is in series with their meeting, as hard spheres 5 Å across, and with the products' parting, by detailed balance with such a meeting (or for a single product, with its falling apart at kT/h). They're forward rates, in the limit of high pressure, with any complex in a steady state. An error of 10 kJ/mol changes one eightfold at 300 °C. The shared entropies' error can be tenfold too, and isn't in the spread."}, "known_errors": ["Against measurements on small molecules, ωB97M-V missed three of our five marks. Its reaction enthalpies are off by 7 kJ/mol on average (8%) in 27 cases with no transition metal, which passed, and by 20 (24%) in 14 with one, which missed. Its 16 rates of abstraction are off threefold on average, which passed. Its 12 other rates are off twentyfold, and their changes between like cases by 106%, which missed. The worst are its only two of transition metals: Ti(NMe2)4 with NH3 is ten million times too slow, for no known reason, and Fe(CO)4 with H2, which changes spin, 20,000 times too fast. Its 20 activation energies are off by 7 kJ/mol (42%), which missed. In that order CCSD(T), which lacks that Ti case, is off by 6%, 16%, elevenfold, eightfold and 21%. Four more cases have no calculated rate. Nearly all the rates are of silanes and germanes, and none is of Mo, W, Ru, Rh or Ir, nor of an exchange between centres, a silylation, an addition to an oxo or a transfer of O.", "In 47 random cases with a rate, most of them small, a separate search from other random starts gave one over ten times higher in 1 (2%), by 300,000 times, and over ten times lower in 2.", "DFT refines only the potential's lowest saddle for a stage, unless that fails. "], "molecules": {"Ti(N(CH3)2)3Cp": {"spin": "singlet", "reacting_bonds": ["Ti–N 1.91 Å, order 1.00"], "dipole_D": 0.39, "symmetry_number": 1}, "HCOOH": {"spin": "singlet", "reacting_bonds": ["H–O 0.97 Å, order 0.95"], "dipole_D": 1.52, "symmetry_number": 1}, "Ti(N(CH3)2)2(HCOO)Cp": {"spin": "singlet", "reacting_bonds": ["Ti–O 2.19 Å, order 0.51; summed over that group's 2 donor atoms, 1.03"], "dipole_D": 1.35, "symmetry_number": 1}, "HN(CH3)2": {"spin": "singlet", "reacting_bonds": ["H–N 1.01 Å, order 0.98"], "dipole_D": 1.07, "symmetry_number": 1}}, "reaction_enthalpy_at_298_K_kJ_mol": {"ωB97M-V": -78.1, "PW6B95-D3(BJ)": -78.8, "PBE0-D3(BJ)": -70.3, "r²SCAN-D4": -81.5, "range": "11.2 kJ/mol, 15% of their mean size", "signs": "agree"}, "of_which_zero_point_kJ_mol": 5.4, "reaction_entropy_at_298_K_J_mol_K": -15.3, "ωB97M-V_reaction_free_energy_at_1_bar_kJ_mol": {"100 °C": -72.8, "200 °C": -71.8, "300 °C": -70.9, "400 °C": -70.0}, "paths": [{"whole_spin": "singlet", "tries": 296, "path": "The lowest found. A lower one may exist.", "stages": [{"saddle_between": "the reactants' complex and an intermediate that of the reacting bonds has only the old Ti–N and the new H–N, by descents on the potential, whose saddle is like this one", "imaginary_mode_cm-1": "507i", "enthalpy_over_the_free_reactants_at_298_K_kJ_mol": {"ωB97M-V": -53.3, "PW6B95-D3(BJ)": -49.7, "PBE0-D3(BJ)": -56.7, "r²SCAN-D4": -58.4, "range": "8.7 kJ/mol, 16% of their mean size", "signs": "agree"}, "of_which_zero_point_kJ_mol": -1.1, "entropy_at_298_K_J_mol_K": -191.8, "parting": ["Ti–N 2.05 Å, order 0.71", "H–O 1.15 Å, order 0.65"], "forming": ["Ti–O 3.69 Å, order 0.03", "H–N 1.38 Å, order 0.32"], "charge_on_the_first_reactants_atoms_e": 0.25, "structure_Å": "Ti 0.00 0.00 0.00; C -0.30 0.47 3.07; H -1.28 0.49 3.60; H 0.15 -0.51 3.24; H 0.34 1.23 3.55; N -0.47 0.76 1.66; C -1.10 2.06 1.48; H -2.06 2.12 2.02; H -0.45 2.88 1.86; H -1.30 2.26 0.42; C -2.95 0.04 -0.49; H -3.60 0.77 -1.00; H -3.39 -0.97 -0.65; H -2.96 0.25 0.58; N -1.59 0.10 -1.01; C -1.52 -0.23 -2.42; H -0.48 -0.15 -2.79; H -2.13 0.48 -3.02; H -1.89 -1.25 -2.63; C 2.27 1.92 -0.06; H 2.81 1.09 0.40; H 2.99 2.49 -0.67; H 1.90 2.58 0.74; N 1.16 1.43 -0.89; C 0.50 2.56 -1.55; H 1.21 3.08 -2.22; H 0.14 3.31 -0.82; H -0.35 2.22 -2.15; C 1.48 -1.46 1.17; H 2.01 -1.11 2.06; C 0.19 -2.05 1.14; H -0.46 -2.24 2.00; C -0.13 -2.34 -0.21; H -1.06 -2.78 -0.57; C 0.95 -1.91 -1.01; H 1.01 -1.94 -2.09; C 1.95 -1.37 -0.15; H 2.90 -0.94 -0.49; O 4.12 0.18 -2.09; C 3.36 0.14 -3.03; H 3.71 -0.18 -4.04; O 2.08 0.43 -3.02; H 1.73 0.81 -1.99"}, {"saddle_between": "an intermediate that of the reacting bonds has only the old Ti–N and the new H–N and the products' complex, by descents on the potential, whose saddle is like this one", "imaginary_mode_cm-1": "77i", "enthalpy_over_the_free_reactants_at_298_K_kJ_mol": {"ωB97M-V": -57.2, "PW6B95-D3(BJ)": -54.8, "PBE0-D3(BJ)": -54.7, "r²SCAN-D4": -56.4, "range": "2.5 kJ/mol, 4% of their mean size", "signs": "agree"}, "of_which_zero_point_kJ_mol": 13.8, "entropy_at_298_K_J_mol_K": -209.3, "parting": ["Ti–N 2.16 Å, order 0.56", "H–O 1.68 Å, order 0.26"], "forming": ["Ti–O 3.12 Å, order 0.11", "H–N 1.05 Å, order 0.81"], "charge_on_the_first_reactants_atoms_e": 0.41, "structure_Å": "Ti 0.00 0.00 0.00; C 2.48 -1.78 -0.49; H 3.44 -2.18 -0.12; H 2.61 -1.42 -1.52; H 1.74 -2.59 -0.49; N 2.02 -0.68 0.38; C 3.02 0.40 0.47; H 3.22 0.82 -0.52; H 2.63 1.18 1.14; H 3.96 0.01 0.89; C -0.22 -1.01 -2.95; H 0.65 -1.54 -3.40; H -0.92 -1.77 -2.60; H -0.71 -0.44 -3.76; N 0.21 -0.13 -1.88; C 1.17 0.84 -2.41; H 2.07 0.33 -2.81; H 0.72 1.40 -3.25; H 1.48 1.56 -1.65; C -0.96 2.64 -0.86; H -2.00 2.86 -0.55; H -1.01 2.11 -1.82; H -0.46 3.62 -1.02; N -0.27 1.87 0.15; C -0.34 2.54 1.44; H 0.16 1.95 2.22; H -1.40 2.71 1.74; H 0.15 3.53 1.38; C -2.20 -0.28 0.75; H -2.84 0.60 0.81; C -1.34 -0.76 1.77; H -1.18 -0.29 2.74; C -0.65 -1.89 1.27; H 0.12 -2.45 1.82; C -1.08 -2.12 -0.05; H -0.72 -2.91 -0.71; C -2.02 -1.11 -0.39; H -2.53 -0.99 -1.34; O 1.11 0.31 2.90; C 1.70 -0.64 3.47; H 1.82 -0.56 4.58; O 2.16 -1.66 2.92; H 1.98 -1.09 1.35"}], "lowest_complexes_found": [{"what": "the products' complex", "enthalpy_over_the_free_reactants_at_298_K_kJ_mol": {"ωB97M-V": -105.2, "PW6B95-D3(BJ)": -102.3, "PBE0-D3(BJ)": -102.2, "r²SCAN-D4": -103.4, "range": "3.0 kJ/mol, 3% of their mean size", "signs": "agree"}, "entropy_at_298_K_J_mol_K": -154.9, "parting": ["Ti–N 4.48 Å, order 0.02", "H–O 2.09 Å, order 0.03"], "forming": ["Ti–O 1.95 Å, order 0.67; summed over that group's 2 donor atoms, 0.74", "H–N 1.02 Å, order 0.94"], "charge_on_the_first_reactants_atoms_e": 0.22}, {"what": "an intermediate that of the reacting bonds has only the old Ti–N and the new H–N", "enthalpy_over_the_free_reactants_at_298_K_kJ_mol": {"ωB97M-V": -59.9, "PW6B95-D3(BJ)": -56.0, "PBE0-D3(BJ)": -59.9, "r²SCAN-D4": -58.7, "range": "3.9 kJ/mol, 7% of their mean size", "signs": "agree"}, "entropy_at_298_K_J_mol_K": -187.9, "parting": ["Ti–N 2.13 Å, order 0.58", "H–O 1.59 Å, order 0.30"], "forming": ["Ti–O 3.90 Å, order 0.03", "H–N 1.07 Å, order 0.76"], "charge_on_the_first_reactants_atoms_e": 0.46}]}], "rates": {"°C": [100, 200, 300, 400], "log10_rate_constant_cm3_per_molecule_and_s": {"ωB97M-V": [-9.8, -10.9, -11.9, -12.5], "PW6B95-D3(BJ)": [-10.0, -11.2, -12.1, -12.7], "PBE0-D3(BJ)": [-9.9, -11.1, -12.0, -12.6], "r²SCAN-D4": [-9.7, -10.9, -11.8, -12.4], "range": [0.3, 0.3, 0.3, 0.3]}, "ωB97M-V_log10_chance_per_collision": [-0.3, -1.5, -2.5, -3.1], "ωB97M-V_limited_at_300_°C_by": "a saddle", "ωB97M-V_tunnelling_factor_at_the_highest_saddle": [1.0, 1.0, 1.0, 1.0]}, "doubts": ["Some of these results are doubtful; see the notes after them."], "notes_on_the_results": {"doubts": ["DFT didn't confirm the potential's lowest saddle for a stage of the singlet path, so the one given is from its next, which was up to 39 kJ/mol higher.", "Its highest saddle lies below the free reactants in electronic energy, where transition-state theory overstates the rate. No barrier was sought on the way into the complex before it."]}, "run_times": ["search over shapes, conformers and spins, with the learned potential OrbMol-v2, 2 runs (33 to 38 atoms): 230 to 296 s each on 16 vCPUs (AMD EPYC).", "ωB97X-D3(BJ) relaxations and vibrations, and single points in four functionals, in PySCF, 2 runs (33 to 38 atoms): 6,419 to 7,321 s each on 16 vCPUs (AMD EPYC).", "search over shapes, conformers and spins, with the learned potential OrbMol-v2, 2 runs (5 to 10 atoms): 21 to 25 s each on 4 vCPUs (AMD EPYC).", "ωB97X-D3(BJ) relaxations and vibrations, and single points in four functionals, in PySCF, 2 runs (5 to 10 atoms): 63 to 95 s each on 4 vCPUs (AMD EPYC).", "search for a reaction's path, with the learned potential OrbMol-v2 (43 atoms): 5,372 s on 16 vCPUs (AMD EPYC).", "ωB97X-D3(BJ) saddle search and vibrations, and single points in four functionals, in PySCF, 2 runs (43 atoms): 10,314 to 19,388 s each on 32 vCPUs (AMD EPYC, Intel Xeon).", "ωB97X-D3(BJ) relaxation of a complex, its vibrations, and single points in four functionals, in PySCF, 3 runs (43 atoms): 10,309 to 14,140 s each on 32 vCPUs (AMD EPYC).", "search for a reaction's path, with the learned potential OrbMol-v2 (43 atoms): 4,469 s on 32 vCPUs (AMD EPYC)."]}